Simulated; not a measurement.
{"formula": "Y7CoCl12", "space_group": "R-3", "property": "orbital make-up of the electronic states", "method": {"name": "r²SCAN+rVV10, with Löwdin's projections of the states", "program": "our DFT code", "known_error": "In our tests on 61 crystals, our DFT code and VASP agreed within 0.05 eV on a centre and 1 point on a share nine times in ten, but another choice of orbitals often changes a share by 10 to 60% of itself, and typically moves a centre by 0.1 eV, or by 0.3 for an early metal's d and 0.7 for a metal's p."}, "notes": ["Our DFT code projects the states on free atoms' orbitals, made orthogonal by Löwdin's method, and our own script averages over energy, so counts and shares are approximate.", "A shell's centre is the mean energy of the middle 80% of its filled states, over all its element's atoms, and its marks are the means around their 10% and 90% points. Its count includes its share of the bonds, so a formally empty shell has one too.", "Energies are from the valence-band top, and states are counted down to −12 eV, or −17 for Y 4d and Cl 3p. A shell may have gaps between its marks, so its centre is a mean and needn't be a level. Weight in a distant band can pull a mark far out, and the centre too.", "The shares of the highest filled and the lowest empty state are means over any states that are degenerate with them. Those within 0.3 eV can differ, since a flatter band nearby can outweigh that state.", "The rest of the states lies in shells that aren't named, such as most elements' outer s, or in no orbital, as between the atoms. Most metals' empty p shells aren't projected on, so their neighbours' counts and shares take in part of that weight.", "The d shell of Y is wide enough to take in part of the neighbours' states, so its weight in the filled states can be too high."], "caution": "The crystal's structure or ground state is in some doubt; see the notes after the results.", "values": {"filled_shells": {"Y 4d": {"electrons_per_atom": 1.8, "centre_eV": -3.13, "lower_mark_eV": -6.8, "upper_mark_eV": -0.1}, "Co 3d": {"electrons_per_atom": 7.8, "centre_eV": -1.85, "lower_mark_eV": -2.0, "upper_mark_eV": -1.7}, "Cl 3p": {"electrons_per_atom": 5.4, "centre_eV": -6.04, "lower_mark_eV": -6.9, "upper_mark_eV": -5.1}}, "shares_within_0.3_eV_of_the_valence_band_top_percent": {"Y 4d": 74, "Cl 3p": 7, "Co 3d": 1, "the rest": 19}, "shares_within_0.3_eV_of_the_conduction_band_bottom_percent": {"Y 4d": 79, "Cl 3p": 10, "Co 3d": 4, "the rest": 7}, "shares_of_the_highest_filled_state_percent": {"Y 4d": 72, "Cl 3p": 8, "the rest": 20}, "shares_of_the_lowest_empty_state_percent": {"Y 4d": 79, "Cl 3p": 12, "the rest": 9}}, "structure": {"cell": {"a": 13.854, "c": 9.792}, "sites": [["Y", "3a", 0, 0, 0], ["Y", "18f", 0.0417, 0.1681, 0.3529], ["Co", "3b", 0, 0, 0.5], ["Cl", "18f", 0.0185, 0.5845, 0.1577], ["Cl", "18f", 0.045, 0.1725, 0.8409]], "relaxed_in": "r²SCAN+rVV10", "starting_structure": "a guess, made by putting other elements into another crystal's structure, and relaxing or resizing it with learned potentials"}, "ground_state": {"method": "r²SCAN+rVV10", "program": "our DFT code", "energy_above_hull_meV_per_atom": 8, "magnetic_order": "none"}, "notes_on_the_results": {"notes": ["The remaining notes are on the crystal's structure and ground state.", "In r²SCAN+rVV10, a gap as narrow as this crystal's is often half the real one, or less."]}, "run_times": {"this_property": ["Our DFT code, r²SCAN+rVV10 single point with density of states (20 atoms, 4×4×4 k-mesh, 8×8×8 k-mesh for the density of states): 32 s on 16 vCPUs (AMD EPYC)."]}}